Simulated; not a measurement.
{"formula": "K3AtBr2", "space_group": "P-3m1", "property": "orbital make-up of the electronic states", "method": {"name": "r²SCAN+rVV10, with Löwdin's projections of the states", "program": "our DFT code", "known_error": "In our tests on 61 crystals, our DFT code and VASP agreed within 0.05 eV on a centre and 1 point on a share nine times in ten, but another choice of orbitals often changes a share by 10 to 60% of itself, and typically moves a centre by 0.1 eV, or by 0.3 for an early metal's d and 0.7 for a metal's p."}, "notes": ["Our DFT code projects the states on free atoms' orbitals, made orthogonal by Löwdin's method, and our own script averages over energy, so counts and shares are approximate.", "A shell's centre is the mean energy of the middle 80% of its filled states, over all its element's atoms, and its marks are the means around their 10% and 90% points. Its count includes its share of the bonds, so a formally empty shell has one too.", "Energies are from the valence-band top, and states are counted down to −17 eV. A shell may have gaps between its marks, so its centre is a mean and needn't be a level. Weight in a distant band can pull a mark far out, and the centre too.", "The shares of the highest filled and the lowest empty state are means over any states that are degenerate with them. Those within 0.3 eV can differ, since a flatter band nearby can outweigh that state.", "These states are calculated without spin–orbit coupling, which would split At 6p and Br 4p.", "The remaining notes are on the crystal's structure and ground state.", "Nearly all the compounds of At from which the hull is built are copies of like elements' compounds, so a missing competing phase is likelier than usual.", "Spin–orbit coupling, left out unless a result names it, is strong in At. In our r²SCAN tests it raised four astatides' formation energies by 0.2 eV per At atom, lowered KAtF₄'s by as much, and narrowed the astatides' gaps by up to 0.9 eV.", "The gap in r²SCAN+rVV10 is typically 20 to 30% too narrow, by our tests.", "With spin–orbit coupling a gap in r²SCAN+rVV10 is usually too narrow, so it needn't be nearer the real one than the gap without."], "caution": "Some of these results are doubtful; see the notes after them.", "values": {"filled_shells": {"K 3p": {"electrons_per_atom": 6.0, "centre_eV": -12.78, "lower_mark_eV": -12.9, "upper_mark_eV": -12.6}, "At 6p": {"electrons_per_atom": 5.7, "centre_eV": -0.73, "lower_mark_eV": -1.3, "upper_mark_eV": -0.2}, "Br 4p": {"electrons_per_atom": 5.8, "centre_eV": -1.82, "lower_mark_eV": -2.2, "upper_mark_eV": -1.5}}, "shares_within_0.3_eV_of_the_valence_band_top_percent": {"At 6p": 98, "the rest": 1}, "shares_within_0.3_eV_of_the_conduction_band_bottom_percent": {"Br 4p": 1, "At 6p": 1, "the rest": 98}, "shares_of_the_highest_filled_state_percent": {"At 6p": 98, "Br 4p": 1, "the rest": 1}, "shares_of_the_lowest_empty_state_percent": {"the rest": 100}}, "structure": {"cell": {"a": 4.77, "c": 11.718}, "sites": [["K", "1a", 0, 0, 0], ["K", "2d", "1/3", "2/3", 0.3105], ["At", "1b", 0, 0, 0.5], ["Br", "2d", "1/3", "2/3", 0.8448]], "relaxed_in": "r²SCAN+rVV10", "starting_structure": "a guess, made by putting other elements into another crystal's structure, with its cell estimated from like compounds, by learned potentials and a fit to DFT's volumes"}, "ground_state": {"method": "r²SCAN+rVV10", "program": "our DFT code", "energy_above_hull_meV_per_atom": 9, "magnetic_order": "none"}, "notes_on_the_results": {"notes": ["The highest energy at which K 3p holds most of the states is −12.47 eV, and the next band begins 10.05 eV above that.", "The rest of the states lies in shells that aren't named, such as most elements' outer s, or in no orbital, as between the atoms. At the conduction-band bottom it is so large that the named shells are a poor description. Most metals' empty p shells aren't projected on, so their neighbours' counts and shares take in part of that weight."]}, "run_times": {"this_property": ["Our DFT code, r²SCAN+rVV10 single point with density of states (6 atoms, 108 k-points, 980-point k-mesh for the density of states): 34 s on 16 vCPUs (Intel Xeon)."]}}